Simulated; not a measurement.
{"formula": "NbIr4Al3", "space_group": "P4/mmm", "property": "Bader charges", "method": {"name": "r²SCAN, with Bader's analysis of the density", "program": "our DFT code", "known_error": "In our tests on over 100 crystals, our DFT code's and VASP's mean charges of an element differed by 0.01 e in the median, and by about 0.3 e at most, in perchlorates, where our DFT code's match a calculation with all the electrons."}, "notes": ["Sites are numbered by element in the order of the structure's list, and are given only where an element's atoms differ by 0.05 e or more.", "A Bader charge is not an oxidation state: in a salt it's usually smaller, and in an alloy it also counts how the atoms share the space.", "Our own script averages the atoms' charges, and gives any maximum of the density on a bond between two like atoms of a non-metal or metalloid to those atoms.", "Electrons between the atoms, as in an electride, count as an atom's unless the density has a maximum there.", "The values leave out spin–orbit coupling."], "structure": {"cell": {"a": 2.93, "c": 13.055}, "sites": [["Nb", "1a", 0, 0, 0], ["Ir", "2h", 0.5, 0.5, 0.1475], ["Ir", "2h", 0.5, 0.5, 0.3839], ["Al", "1b", 0, 0, 0.5], ["Al", "2g", 0, 0, 0.2628]], "relaxed_in": "r²SCAN", "starting_structure": "a guess, made by putting other elements into another crystal's structure, and relaxing or resizing it with learned potentials"}, "values": {"mean_charges_e": {"Nb": 1.31, "Ir": -2.04, "Al": 2.29}, "charges_of_unlike_sites_e": {"Ir1": -1.83, "Ir2": -2.26}, "mean_basin_volumes_Å3": {"Nb": 12.9, "Ir": 21.7, "Al": 4.1}}, "ground_state": {"method": "r²SCAN", "program": "our DFT code", "energy_above_hull_meV_per_atom": 0, "magnetic_order": "none"}, "run_times": {"this_property": ["Our DFT code, r²SCAN single point with Bader charges (8 atoms, 864 k-points): 18 s on 4 vCPUs (AMD EPYC)."]}}